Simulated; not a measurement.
{"material": "amorphous Al₄₅Si₃₁Sc₁₆La₈ oxide", "family": "silicate, aluminate and oxynitride glasses", "design": {"Al": 45, "Mg": 0, "Sr": 0, "La": 8, "Y": 0, "Sc": 16, "Ta": 0, "Ti": 0, "nitrogen": 0}, "nominal_atomic_percent": {"Al": 16.95, "Si": 11.68, "Sc": 6.03, "La": 3.01, "O": 62.34}, "method": "One small cell of this glass, which a learned potential quenched from the melt. r²SCAN in the DFT code relaxed the atoms without spin, in a cell whose volume the potential had set, and HSE06 was run on the result. A gap lies between a cell's highest filled and lowest empty levels at Γ, so tail and defect states count. The formation energy is from the elements' crystals and O₂ and N₂ molecules, with no correction. The quench is many orders of magnitude faster than any real melt's, and the glass has no hydrogen or pores, so a deposited film may be denser or lighter. This composition may crystallise or unmix when it is really melted.", "check_against_measurements": "None of these values has been checked against measurements.", "atoms_in_the_cell": {"Al": 14, "La": 3, "O": 51, "Sc": 5, "Si": 9}, "shows_crystalline_order": false, "formation_energy_ev_per_atom": -3.192, "r2scan_gap_ev": 4.298, "hse06_gap_ev": 5.515, "relaxation": {"converged": true, "steps": 8, "energy_change_ev": -0.12, "largest_force_left_ev_per_angstrom": 0.058}, "structure_from_the_learned_potential": {"cubic_cell_side_angstrom": 10.253, "positions_angstrom": {"Al": [[2.841, 6.291, 3.133], [1.38, 4.334, 1.76], [0.427, 3.129, 4.536], [3.387, 2.969, 6.998], [1.21, 0.282, 0.769], [3.659, 5.813, 5.956], [4.327, 0.467, 0.379], [6.658, 2.008, 1.074], [4.166, 10.1, 7.57], [6.671, 9.919, 8.351], [2.731, 0.768, 5.157], [5.337, 7.043, 3.527], [2.876, 9.292, 2.778], [5.527, 0.096, 3.4]], "La": [[5.614, 3.908, 4.097], [7.062, 7.942, 5.857], [2.617, 7.042, 9.755]], "O": [[7.931, 0.528, 7.324], [3.841, 4.075, 5.675], [7.292, 7.192, 0.549], [5.651, 0.524, 1.608], [6.929, 8.089, 8.388], [7.505, 3.553, 5.76], [3.632, 1.247, 6.63], [3.735, 7.828, 2.917], [4.75, 7.613, 9.985], [1.874, 3.206, 7.867], [0.261, 9.795, 7.427], [7.145, 2.626, 9.763], [5.094, 6.674, 5.36], [1.192, 7.324, 7.222], [6.111, 5.635, 8.91], [9.672, 2.558, 9.065], [5.579, 3.305, 1.721], [6.883, 6.012, 3.343], [5.641, 9.587, 6.789], [10.237, 9.411, 0.156], [2.876, 9.862, 1.06], [1.189, 9.008, 2.926], [9.389, 1.798, 4.312], [2.254, 6.188, 4.844], [8.074, 1.873, 2.044], [6.116, 8.707, 3.704], [0.29, 4.143, 3.112], [9.701, 7.993, 4.748], [1.196, 3.963, 0.06], [1.78, 2.159, 4.942], [3.69, 5.839, 7.804], [6.278, 1.374, 4.336], [8.414, 4.4, 8.082], [7.747, 10.171, 9.815], [8.946, 9.83, 2.876], [10.075, 4.219, 5.866], [9.389, 7.459, 2.168], [1.854, 6.074, 1.709], [2.935, 3.582, 2.144], [2.821, 9.09, 8.14], [2.171, 9.427, 5.649], [5.068, 0.14, 9.085], [3.734, 0.26, 3.725], [4.033, 4.757, 10.217], [4.756, 3.412, 8.031], [4.403, 5.531, 3.095], [1.373, 1.258, 9.591], [8.666, 4.557, 0.471], [3.877, 2.112, 0.206], [8.512, 6.114, 6.189], [0.474, 1.297, 1.999]], "Sc": [[7.736, 1.551, 5.621], [8.432, 8.896, 0.877], [9.505, 0.44, 8.795], [0.338, 6.399, 5.688], [8.191, 5.86, 1.861]], "Si": [[4.706, 4.846, 8.697], [8.566, 4.537, 6.502], [9.959, 8.528, 3.268], [6.228, 7.154, 9.537], [8.394, 3.589, 9.479], [1.098, 2.818, 9.207], [1.554, 8.927, 7.071], [4.072, 3.46, 1.029], [9.327, 1.225, 2.762]]}}, "structure_relaxed_by_dft": {"cubic_cell_side_angstrom": 10.253, "positions_angstrom": {"Al": [[2.855, 6.315, 3.126], [1.417, 4.315, 1.79], [0.43, 3.132, 4.548], [3.395, 2.967, 6.997], [1.197, 0.314, 0.809], [3.669, 5.826, 5.959], [4.326, 0.463, 0.379], [6.68, 2.006, 1.066], [4.152, 10.073, 7.563], [6.651, 9.911, 8.314], [2.701, 0.764, 5.17], [5.358, 7.061, 3.515], [2.874, 9.305, 2.79], [5.531, 0.104, 3.408]], "La": [[5.584, 3.93, 4.085], [7.066, 7.935, 5.868], [2.625, 6.968, 9.73]], "O": [[7.916, 0.514, 7.288], [3.823, 4.087, 5.671], [7.258, 7.27, 0.545], [5.665, 0.519, 1.604], [6.857, 8.072, 8.347], [7.488, 3.577, 5.735], [3.616, 1.234, 6.636], [3.75, 7.852, 2.944], [4.727, 7.587, 10.005], [1.909, 3.213, 7.903], [0.234, 9.72, 7.491], [7.148, 2.6, 9.745], [5.115, 6.677, 5.355], [1.188, 7.286, 7.179], [6.122, 5.624, 8.941], [9.681, 2.585, 9.063], [5.605, 3.301, 1.708], [6.901, 6.034, 3.317], [5.622, 9.601, 6.749], [10.158, 9.507, 0.23], [2.87, 9.891, 1.078], [1.2, 8.972, 2.914], [9.359, 1.843, 4.321], [2.268, 6.202, 4.833], [8.139, 1.802, 1.96], [6.144, 8.723, 3.689], [0.339, 4.176, 3.153], [9.734, 7.961, 4.748], [1.216, 3.941, 0.097], [1.772, 2.166, 4.957], [3.723, 5.823, 7.804], [6.301, 1.384, 4.319], [8.357, 4.393, 8.067], [7.713, 10.123, 9.771], [8.985, 9.842, 2.946], [10.079, 4.192, 5.893], [9.362, 7.496, 2.157], [1.877, 6.065, 1.702], [2.98, 3.575, 2.165], [2.808, 9.041, 8.111], [2.112, 9.431, 5.643], [5.042, 0.096, 9.08], [3.738, 0.266, 3.748], [4.036, 4.727, 10.19], [4.806, 3.397, 7.991], [4.42, 5.562, 3.077], [1.348, 1.242, 9.593], [8.62, 4.567, 0.468], [3.888, 2.107, 0.186], [8.535, 6.109, 6.171], [0.535, 1.328, 2.082]], "Sc": [[7.714, 1.586, 5.629], [8.361, 9.009, 0.959], [9.493, 0.444, 8.809], [0.348, 6.373, 5.647], [8.156, 5.919, 1.821]], "Si": [[4.738, 4.81, 8.683], [8.568, 4.534, 6.492], [9.971, 8.511, 3.272], [6.212, 7.155, 9.524], [8.383, 3.589, 9.472], [1.108, 2.813, 9.225], [1.529, 8.897, 7.061], [4.094, 3.451, 1.023], [9.357, 1.227, 2.795]]}}, "run_times": ["a learned potential's quench at 7 K/ps in LAMMPS, 4 melts to a run, 4 runs (401 atoms): 2,782 to 3,992 s each on 4 vCPUs (AMD EPYC, Intel Xeon).", "a learned potential's quench of 6 small cells in LAMMPS (77 atoms): 228 s on 4 vCPUs (AMD EPYC).", "r²SCAN relaxation, 6 runs (77 to 82 atoms): 24 to 110 s each on 16 vCPUs (Intel Xeon).", "r²SCAN single point, 6 runs (77 to 82 atoms): 9 to 15 s each on 16 vCPUs (Intel Xeon).", "HSE06 single point, 6 runs (77 to 82 atoms): 21 to 43 s each on 16 vCPUs (Intel Xeon)."]}